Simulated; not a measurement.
{"property": "cleavage with guests", "host": "Al", "host_structure": "fcc", "plane": "(1 1 1)", "guest": "Zr on Al sites", "coverage": "3.63 per nm², which is 1 in 4 of the plane's own cells", "series": ["The cleavage of fcc Al on (1 1 1), with guests on Al sites, 1 in 4 cells", "The cleavage of fcc Al on (1 1 1), with Zr on Al sites"], "definition": "The guests lie in an ordered sheet at the cut. The work of separation is the energy to part the crystal at a cut, per unit area, and so is the sum of the two new faces' energies. The rigid one moves the two sides apart with no atom relaxed, and the traction is its slope with the opening. The relaxed work's change for each guest is the guest's energy on the new face less that in the crystal, which is the segregation energy in Rice and Wang's theory of embrittlement. A negative one weakens the crystal. The number of guests is fixed, as in a fast fracture, and every cell is neutral. The relaxed work takes them from their lowest form in the crystal to their lowest on a face, and the rigid one parts the crystal as it has relaxed around them. The rigid values are those of one cut. The cut one layer further along, or one that leaves the guests on the other half, can be weaker. Other defects of the same atoms in the crystal, such as an interstitial guest beside a vacancy, weren't searched, and may be lower. The z axis is the plane's normal, so a slab's upper face is (1 1 1).", "method": "r²SCAN in VASP 6.6.1 (a patched build), on 28 sites that are 16.1 Å thick, in a cell of 5.64 × 5.64 Å at 60°, with about 12.5 Å of vacuum once they're apart. The learned potential PET-MAD ranked the plane's cuts, of which r²SCAN's lowest was taken, and searched the clean faces for a reconstruction in this cell. It then relaxed the guest from the faces' outermost Al sites, and from each sort of Al site in the crystal, in 22 relaxations. r²SCAN relaxed the lowest forms, and every value and structure here is DFT's. In the crystal the plane's lattice and the cell's lean were held, and its height relaxed on the coarser mesh, so the traction at no opening isn't quite zero. Moments were tried with the guest in the crystal and on a face. Proposed forms in which a layer peels off, or a whole dense plane of a clean face slides onto other sites, were left out, since in a metastable crystal they begin another phase. The slab's middle, with 4 of its atoms, was held as in the crystal. The rest was relaxed on 48 k-points, and the energy is on 121 k-points, with Methfessel–Paxton smearing of 0.4 eV and, where its faces differ, a dipole correction. A relaxation had that only if the slab has a gap and its two vacuum levels differ by over 1 eV. The closed cell has the same points in the plane, and its cut was opened by lengthening its third vector, with fewer points along that as it opens, which can move the curve's tail by up to 3% of the work. All values are from plane waves to 600 eV and the PAW datasets Al and Zr_sv_GW. Stresses were corrected for the basis's Pulay stress. The clean cells were run without spin. PBEsol, RPBE and r²SCAN+rVV10 repeated the key energies, and the traction at r²SCAN's peak, as single points on its structures, strained to their own lattices, but for r²SCAN+rVV10, which is on r²SCAN's. The other functionals had the starting moments of r²SCAN's magnetic states, and tried no others. Bader's charges are from critic2. Neighbours are listed out to 3.44 Å, or to 1.22 times the nearest one's distance if that is more, and gaps are those on the k-mesh. There is no spin–orbit coupling, zero-point motion or temperature.", "known_errors": "On the cases calculated so far, the main method missed its check against published measurements, most of them taken from abstracts or at second hand: against solutes' measured enthalpies of segregation to elements' surfaces, the sign was right in 63 of 69. The size was off by 85% (0.33 eV) at the median of 30, and typically 1.7 times the measured one, and the order was right in 87% of the pairs whose measurements differ by over 30%. In a few tests, a finer k-mesh, a thicker slab or single points in a second code, our DFT code, moved a guest's change in the relaxed work by about 0.01 eV, or under 1% of its cell's work. A harder search of 9 random cases moved none by over 0.01 eV. Those forms are included, but a face, or a guest on a site, may have a lower one too. The changes in the rigid work and the traction depend far more on the guest's form, and on how it lies to the cut: with N in AlN, two equally low forms give the first as 0.0 and −1.0 eV. ", "change_in_the_relaxed_work_eV_per_guest": {"r2SCAN": 0.19, "PBEsol": 0.34, "RPBE": 0.26, "r2SCAN+rVV10": 0.22}, "agreement_on_that_change": "The methods agree on the sign. They span 0.15 eV, or 59% of their mean size.", "change_in_the_relaxed_work_percent": {"r2SCAN": 5.9, "PBEsol": 10.1, "RPBE": 9.7, "r2SCAN+rVV10": 5.9}, "change_in_the_rigid_work_eV_per_guest": {"r2SCAN": 0.3, "PBEsol": 0.47, "RPBE": 0.37, "r2SCAN+rVV10": 0.33}, "change_in_the_peak_traction_percent": {"r2SCAN": 3.9, "PBEsol": 15.5, "RPBE": 12.4, "r2SCAN+rVV10": 4.7}, "agreement_on_the_traction's_change": "The methods agree on the sign. They span 11.6 percentage points, or 127% of their mean size.", "relaxed_work_of_separation_J_per_m2": {"with_guests": {"r2SCAN": 2.0, "PBEsol": 2.15, "RPBE": 1.662, "r2SCAN+rVV10": 2.33}, "clean": {"r2SCAN": 1.89, "PBEsol": 1.954, "RPBE": 1.514, "r2SCAN+rVV10": 2.2}}, "peak_traction_GPa": {"with_guests": {"r2SCAN": 14.1, "PBEsol": 14.0, "RPBE": 12.2, "r2SCAN+rVV10": 14.7}, "clean": {"r2SCAN": 13.6, "PBEsol": 12.1, "RPBE": 10.8, "r2SCAN+rVV10": 14.0}}, "cut": {"bonds_broken_in_the_cell": "12 Al–Al of 2.82 Å", "outermost_atoms": "4 Al on both faces", "gap_between_its_atomic_planes_ang": 2.3}, "perfect_crystal_r2SCAN": {"space_group": "Fm-3m (225)", "conventional_cell_to_which_the_indices_refer": {"a_ang": 3.988}, "atoms": [{"element": "Al", "neighbours_ang": "12 Al at 2.820", "bader_charge_e": 0.0}]}, "guest_in_the_crystal_r2SCAN": {"distance_from_the_cut's_middle_ang": 1.2, "neighbours_ang": "6 Al at 2.820, 6 Al at 2.908", "bader_charge_e": 0.78, "expansion_along_the_normal_on_the_coarser_mesh_ang": 0.17, "that_on_the_finer_mesh_estimated_from_its_remaining_stress_ang": 0.23, "starts_on_the_coarser_mesh": [{"start": "one of the search's", "ended": "as the one given"}], "structure": {"cell_ang": [[5.64, 0.0, 0.0], [2.82, 4.884, 0.0], [-2.82, -1.628, 16.289]], "atoms_ang": ["Al 1.410 0.814 1.209", "Al 2.819 1.627 3.522", "Al 4.230 2.442 5.812", "Al 5.639 3.256 8.131", "Al 7.050 4.070 10.411", "Al 8.447 4.877 12.726", "Al 2.807 3.264 1.236", "Al 4.230 4.072 3.522", "Al 5.639 4.885 5.831", "Al 7.050 5.700 8.131", "Al 8.459 6.513 10.440", "Al 9.870 7.341 12.726", "Al 11.280 8.141 15.125", "Al 4.230 0.799 1.236", "Al 5.642 1.627 3.522", "Al 7.050 2.441 5.831", "Al 8.461 3.256 8.131", "Al 9.870 4.069 10.440", "Al 11.293 4.877 12.726", "Al 12.690 5.699 15.125", "Al 5.653 3.264 1.236", "Al 7.050 4.070 3.551", "Al 8.461 4.885 5.831", "Al 9.870 5.699 8.149", "Al 11.282 6.513 10.440", "Al 12.690 7.327 12.752", "Al 14.100 8.141 15.125", "Zr 9.870 5.699 15.125"]}}, "guest_on_a_face_r2SCAN": {"face": "upper", "height_over_the_host's_outermost_atom_ang": -0.27, "neighbours_ang": "3 Al at 2.819, 6 Al at 2.833", "bader_charge_e": 0.85, "work_function_eV": {"upper_face": 4.15, "lower_face": 4.09}, "starts_on_the_coarser_mesh": [{"start": "one of the search's", "ended": "as the one given"}], "structure": {"cell_ang": [[5.64, 0.0, 0.0], [2.82, 4.884, 0.0], [0.0, 0.0, 26.3]], "atoms_ang": ["Al 1.407 0.814 6.213", "Al 2.819 1.630 8.527", "Al 4.227 2.442 10.836", "Al 5.637 3.256 13.158", "Al 7.047 4.070 15.467", "Al 8.444 4.877 17.734", "Al 2.820 3.255 6.200", "Al 4.227 4.068 8.527", "Al 5.634 4.887 10.838", "Al 7.047 5.699 13.158", "Al 8.452 6.516 15.468", "Al 9.867 7.342 17.734", "Al 11.274 8.143 20.292", "Al 4.227 0.818 6.200", "Al 5.635 1.630 8.527", "Al 7.047 2.438 10.838", "Al 8.457 3.256 13.158", "Al 9.867 4.064 15.468", "Al 11.290 4.877 17.734", "Al 12.687 5.695 20.292", "Al 5.634 3.255 6.200", "Al 7.047 4.070 8.528", "Al 8.461 4.887 10.838", "Al 9.867 5.699 13.158", "Al 11.283 6.516 15.468", "Al 12.687 7.327 17.888", "Al 14.101 8.143 20.292", "Zr 9.867 5.699 20.025"]}}, "clean_slab_r2SCAN": {"work_function_eV": 4.08, "largest_move_from_the_crystal's_sites_ang": 0.04}, "rigid_opening_with_guests_r2SCAN": {"columns": ["opening_ang", "energy_J_per_m2", "traction_GPa"], "rows": ["0 | 0.0 | -0.86", "0.25 | 0.147 | 10.9", "0.45 | 0.401 | 13.9", "0.52 | 0.499 | 14.1", "0.65 | 0.681 | 13.7", "0.9 | 0.998 | 11.6", "1.4 | 1.47 | 7.26", "2.2 | 1.848 | 2.84", "apart | 2.065 | –"]}, "rigid_opening_clean_r2SCAN": {"columns": ["opening_ang", "energy_J_per_m2", "traction_GPa"], "rows": ["0 | 0.0 | 0.33", "0.25 | 0.172 | 11.3", "0.45 | 0.427 | 13.6", "0.65 | 0.695 | 12.9", "0.9 | 0.986 | 10.3", "1.4 | 1.387 | 5.84", "2.2 | 1.692 | 2.41", "apart | 1.893 | –"]}, "run_times": ["r²SCAN relaxation of the crystal, in VASP (1 atoms): 97 s on 16 vCPUs (AMD EPYC).", "a search of cuts and their faces on the learned potential PET-MAD (7 atoms): 77 s on 16 vCPUs (AMD EPYC).", "r²SCAN relaxation of a slab, in VASP (7 atoms): 46 s on 16 vCPUs (AMD EPYC).", "r²SCAN relaxation of a slab, from a shake, in VASP (7 atoms): 198 s on 16 vCPUs (AMD EPYC).", "a search of faces in a wider cell on the learned potential PET-MAD (28 atoms): 206 s on 16 vCPUs (AMD EPYC).", "r²SCAN relaxation of a slab, in VASP, 2 runs (28 atoms): 111 to 764 s each on 32 vCPUs (AMD EPYC).", "r²SCAN relaxation of a slab, from a shake, in VASP (28 atoms): 769 s on 32 vCPUs (AMD EPYC).", "a search of a guest's sites on the learned potential PET-MAD (28 atoms): 106 s on 16 vCPUs (AMD EPYC).", "r²SCAN single point of the closed cell, in VASP, 3 runs (28 atoms): 97 to 403 s each on 32 vCPUs (AMD EPYC, Intel Xeon).", "r²SCAN single point of a slab, in VASP, 4 runs (28 atoms): 180 to 1,229 s each on 32 vCPUs (AMD EPYC).", "r²SCAN single point of a partly opened cut, in VASP, 13 runs (28 atoms): 197 to 393 s each on 32 vCPUs (AMD EPYC, Intel Xeon).", "PBEsol relaxation of the crystal, in VASP (1 atoms): 20 s on 16 vCPUs (AMD EPYC).", "PBEsol single point of the closed cell, in VASP, 2 runs (28 atoms): 165 to 171 s each on 32 vCPUs (AMD EPYC).", "PBEsol single point of a slab, in VASP, 4 runs (28 atoms): 73 to 140 s each on 32 vCPUs (AMD EPYC, Intel Xeon).", "PBEsol single point of a partly opened cut, in VASP, 2 runs (28 atoms): 100 to 134 s each on 32 vCPUs (AMD EPYC).", "RPBE relaxation of the crystal, in VASP (1 atoms): 23 s on 16 vCPUs (AMD EPYC).", "RPBE single point of the closed cell, in VASP, 2 runs (28 atoms): 101 to 117 s each on 32 vCPUs (AMD EPYC, Intel Xeon).", "RPBE single point of a slab, in VASP, 4 runs (28 atoms): 60 to 130 s each on 32 vCPUs (AMD EPYC).", "RPBE single point of a partly opened cut, in VASP, 2 runs (28 atoms): 137 to 254 s each on 32 vCPUs (AMD EPYC).", "r²SCAN+rVV10 single point of the closed cell, in VASP, 2 runs (28 atoms): 144 to 288 s each on 32 vCPUs (Intel Xeon).", "r²SCAN+rVV10 single point of a slab, in VASP, 4 runs (28 atoms): 183 to 409 s each on 32 vCPUs (AMD EPYC).", "r²SCAN+rVV10 single point of a partly opened cut, in VASP, 2 runs (28 atoms): 382 to 452 s each on 32 vCPUs (AMD EPYC).", "r²SCAN trial of moments, in VASP, 2 runs (28 atoms): 384 to 851 s each on 32 vCPUs (AMD EPYC).", "r²SCAN relaxation of the crystal with its guest, in VASP (28 atoms): 298 s on 32 vCPUs (AMD EPYC)."]}